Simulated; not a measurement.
{"property": "ideal shear strength", "host": "Ru", "host_structure": "fcc", "load": "shear on (1 1 0) along [0 0 1]", "series": ["Ideal strengths of fcc Ru", "The ideal strength of fcc crystals in shear on (1 1 0) along [0 0 1]"], "definition": "The crystal's (1 1 0) planes, whose normal is z, are sheared evenly towards [0 0 1], which is x, with its atoms and the other five stresses relaxed. The ideal strength is the first peak of the true stress against the engineering strain, along a path that keeps the cell's periodicity and the symmetry that the load leaves. It is an upper bound for a crystal with no defects, and real ones usually fail far below it.", "method": "r²SCAN, PBEsol and RPBE each relaxed the crystal and followed its own path, in VASP 6.6.1 (a patched build), in a cell of 1 atom with 19,683 k-points and Methfessel–Paxton smearing of 0.16 eV. All values are from plane waves to 600 eV and the PAW dataset Ru_sv_GW. Stresses were corrected for the basis's Pulay stress. An optimiser of ours relaxed whatever the load's symmetry leaves free, until what was left should change the stress by about 1% or 0.02 GPa, though a point, even the peak, can be some 6% high where the crystal is about to give way. The highest point was then nudged, within that symmetry, and relaxed again more tightly. A fall of under 2% or 0.12 GPa isn't counted as a peak. The peak is the highest calculated point, so its strain can be off by half a step, and its stress can be about 2% low. The runs had no spin, and at the highest stress a start from parallel moments found no lower state. r²SCAN's path was tested near its highest stress, and further back if it was unstable there. The test took the phonons by finite displacements (Phonopy), at the 32 wavevectors of a supercell of 32 atoms with 240 k-points, and long waves in every direction from the elastic constants under that stress. It misses instabilities at other wavevectors, and any that has healed by that strain. Wavevectors are in the conventional cell's reciprocal vectors. There is no spin–orbit coupling, zero-point motion or temperature.", "known_errors": "On the cases calculated so far, the main method missed its check against published measurements, most of them taken from abstracts or at second hand: a crystal's lowest limit in shear differed from the stress at an indenter's first pop-in by 38% (1.9 GPa) at the median of 22 crystals, and was the higher in 12, and the order was right in 83% of the pairs whose measurements differ by over 30%. In a sample of cases, a finer k-mesh with less smearing moved most peaks by under 1%, but several metals' by up to 7%. Where a curve pauses, the mesh can also decide whether that pause counts as the first peak, and so change the value severalfold. Single points in a second code, our DFT code, on the same structures gave most peak stresses within 2%, and all over 1 GPa within 6%. A metal's first slope is less certain than its peak. ", "peak_stress_GPa": {"r2SCAN": 44.6, "PBEsol": 46.9, "RPBE": 39.8}, "agreement": "The methods span 7.1 GPa, or 16% of their mean size.", "strain_at_the_peak_percent": {"r2SCAN": 28.0, "PBEsol": 28.0, "RPBE": 28.0}, "how_the_path_ends": {"r2SCAN, PBEsol and RPBE": "The stress passes through a smooth peak."}, "earlier_instability": "In r²SCAN the path becomes unstable at about 5.4% strain and 13.8 GPa, which is 31% of its highest stress, by a soft phonon at q = (0, 0, 1). Beyond that the crystal would leave this path. It may fail there, or turn into a less symmetric form that carries more, which wasn't followed.", "peak_stress_over_modulus_under_this_load_r2SCAN": 0.174, "unstrained_crystal": {"space_group": "Fm-3m (225)", "conventional_cell_to_which_the_indices_refer": {"r2SCAN": {"a_ang": 3.785}, "PBEsol": {"a_ang": 3.769}, "RPBE": {"a_ang": 3.829}}, "modulus_under_this_load_from_the_elastic_constants_r2SCAN_GPa": 256, "the_same_from_a_parabola_through_the_path's_first_three_points_r2SCAN_GPa": 254, "structure_r2SCAN": {"cell_ang": [[1.892, -1.338, 1.338], [1.892, 1.338, 1.338], [0.0, 0.0, 2.676]], "atoms_ang": ["Ru 0.000 0.000 0.000"]}}, "path_r2SCAN": {"columns": ["strain_percent", "stress_GPa", "energy_meV_per_atom", "volume_change_percent", "strain_along_z_percent", "the_Ru–Ru_bond_that_stretches_most_ang"], "rows": ["0.0 | 0.0 | 0.0 | 0.0 | 0.0 | 2.676", "1.4 | 3.58 | 2.1 | 0.0 | 0.0 | 2.69", "3.5 | 9.02 | 13.3 | 0.1 | 0.1 | 2.71", "7.0 | 18.0 | 53.4 | 0.5 | 0.3 | 2.746", "10.5 | 26.1 | 119.0 | 1.1 | 0.7 | 2.784", "14.0 | 33.0 | 207.4 | 1.9 | 1.3 | 2.823", "17.5 | 38.6 | 314.7 | 3.0 | 2.1 | 2.864", "21.0 | 42.4 | 435.9 | 4.3 | 3.0 | 2.907", "24.5 | 44.2 | 565.1 | 5.8 | 4.0 | 2.953", "28.0 | 44.6 | 701.7 | 7.5 | 5.5 | 2.997", "29.8 | 44.4 | 771.4 | 8.4 | 6.3 | 3.019"]}, "tests_of_stability_r2SCAN": {"columns": ["strain_percent", "lowest_phonon", "stiffness_of_the_softest_long_wave_GPa"], "rows": ["3.5 | 2.48 THz at q = (0, 0, 1) | 117.8", "7.0 | 2.30i THz at q = (0, 0, 1) | 100.9", "14.0 | 4.67i THz at q = (0, 0, 1) | 67.4", "24.5 | 6.57i THz at q = (0, 0, 1) | -3.9"]}, "path_PBEsol_strain_percent_and_stress_GPa": "0.0 0.0; 1.4 3.69; 3.5 9.27; 7.0 18.4; 10.5 26.9; 14.0 34.1; 17.5 39.9; 21.0 44.1; 24.5 46.2; 28.0 46.9; 29.8 46.8; 30.6 46.6", "path_RPBE_strain_percent_and_stress_GPa": "0.0 0.0; 1.4 3.21; 3.5 8.07; 7.0 16.1; 10.5 23.3; 14.0 29.5; 17.5 34.4; 21.0 37.8; 24.5 39.5; 28.0 39.8; 29.8 39.6", "at_the_highest_stress_r2SCAN": {"space_group": "C2/m (12)", "stresses_xx_yy_zz_yz_xz_xy_GPa_tension_positive": [0.0, -0.01, 0.01, 0.0, 44.6, 0.0], "bonds_in_the_cell_with_their_lengths_unstrained_and_here_ang": ["2 Ru–Ru: 2.68 to 3.00", "1 Ru–Ru: 2.68 to 2.92", "1 Ru–Ru: 2.68 to 2.73", "2 Ru–Ru: 2.68 to 2.48"], "structure": {"cell_ang": [[2.264, -1.366, 1.412], [2.264, 1.366, 1.412], [0.749, 0.0, 2.824]], "atoms_ang": ["Ru 0.000 0.000 0.000"]}}, "run_times": ["r²SCAN relaxation of the crystal, in VASP (1 atoms): 188 s on 16 vCPUs (AMD EPYC).", "r²SCAN relaxations along the path, in VASP, 3 runs (1 atoms): 873 to 2,614 s each on 16 vCPUs (AMD EPYC, Intel Xeon).", "r²SCAN single point at the peak, and a trial of moments, in VASP (1 atoms): 943 s on 16 vCPUs (AMD EPYC).", "r²SCAN phonons and stiffness of the unstrained crystal, in VASP (32 atoms): 2,394 s on 32 vCPUs (AMD EPYC).", "r²SCAN phonons and stiffness of the strained crystal, in VASP, 4 runs (32 atoms): 6,516 to 12,880 s each on 32 vCPUs (AMD EPYC).", "PBEsol relaxation of the crystal, in VASP (1 atoms): 27 s on 16 vCPUs (AMD EPYC).", "PBEsol relaxations along the path, in VASP, 2 runs (1 atoms): 646 to 1,531 s each on 16 vCPUs (AMD EPYC).", "RPBE relaxation of the crystal, in VASP (1 atoms): 34 s on 16 vCPUs (AMD EPYC).", "RPBE relaxations along the path, in VASP, 2 runs (1 atoms): 278 to 1,631 s each on 16 vCPUs (AMD EPYC)."]}